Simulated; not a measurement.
{"material": "P-3m1 MgAl₂C₂(0001) on I4/mmm SnF₄(001)", "family": "junctions of semiconductors and insulators", "design": {"substrate": "SnF4", "film": "MgAl2C2", "fit": 1}, "method": "One abrupt interface between two stoichiometric slabs in vacuum, at 0 K, with the film strained to the substrate. Each crystal was relaxed beforehand in r²SCAN+rVV10 in VASP. The learned potential PET-MAD ranked its faces and endings, and with D3 chose the arrangement, and but for a ferromagnet set the film's thinning and inner displacements and each slab's far face, which DFT holds as they are. r²SCAN+rVV10 in our DFT code (PAW, 480 eV, dipole correction) relaxed up to 6 Å on each side of the interface, and the same atoms of each slab alone, for up to three pairs of endings. The values are those of the pair with the highest work of separation less what its two cuts cost in the potential. Band edges are those of the unstrained bulk crystals in HSE06, plus any spin–orbit shift from r²SCAN in VASP, lined up by the atoms' potentials in each slab's middle, and followed to the interface along any field there.", "check_against_measurements": {"summary": "The valence offsets were compared with published measurements on 103 pairs, whatever face was measured, and the conduction offsets on 40, many of them derived from measured gaps. They were 0.91 and 0.93 eV off (root mean square). Half of the valence offsets were within 0.38 eV, but 19 missed by over 1 eV, and the worst by 3.9 eV. Sorted afterwards, those with a face that is said to be made neutral by a partly filled plane, or with a warning of a field, did no better than predicting no change, and those with a gap of over 6 eV were about 1.2 eV off. The work and the dipole are unchecked. About a fifth of the library was added after this comparison: most of its magnets, ordered alloys and semimetals, every crystal of over 24 atoms, and those with Pr, Nd or a noble gas.", "properties": {"valence offset": {"bar": "missed, with a mean error in a change of 0.92 eV, against a bar of 0.35 and 1.76 for predicting no change", "least_change_taken_as_resolved": "0.95 eV"}, "conduction offset": {"bar": "missed, with a mean error in a change of 0.70 eV, against a bar of 0.35 and 1.42 for predicting no change", "least_change_taken_as_resolved": "0.95 eV"}}}, "warnings": ["Nothing tests whether the two crystals would react, or whether this interface could be grown. Other faces, endings or oxygen contents can give very different values."], "caution": "Some of these results are doubtful; see the notes after them.", "substrate": {"formula": "SnF4", "space_group": "I4/mmm", "lattice_lengths_A": [4.065, 4.065, 7.606], "face": "(001)", "cells_in_the_ending": 1, "outer_planes_before_relaxing": "F, SnF₂ at 1.9 Å", "hse06_gap_eV": 5.54, "spin_orbit_coupling_included": true, "bare_ionisation_energy_eV": 12.5, "bare_electron_affinity_eV": 6.96}, "film": {"formula": "MgAl2C2", "space_group": "P-3m1", "lattice_lengths_A": [3.366, 3.366, 5.76], "face": "(0001)", "cells_in_the_ending": 1, "outer_planes_before_relaxing": "Al, C at 0.5 Å, Mg at 2.0 Å", "hse06_gap_eV": 2.53, "spin_orbit_coupling_included": false, "bare_ionisation_energy_eV": 4.35, "bare_electron_affinity_eV": 1.82}, "fit": "5 cells of MgAl₂C₂(0001) on 3 of SnF₄(001), with [1-100] along [110], in 49.6 Å² and 175 atoms; the film is strained by +2.5% and −1.4% in the plane and −0.1% along its normal", "values": {"valence_offset_eV": 4.13, "conduction_offset_eV": 1.11, "work_of_separation_J_per_m2": 1.26, "shortest_distance_across_A": 1.69, "interface_dipole_eV": -4.02, "alignment": "staggered (type II), with the lower conduction edge in SnF₄ and the higher valence edge in MgAl₂C₂"}, "standard_errors": {}, "definitions": {"valence_offset_eV": "The film's valence edge less the substrate's.", "conduction_offset_eV": "The film's conduction edge less the substrate's.", "work_of_separation_J_per_m2": "The energy to part the interface into two relaxed slabs, with the film still strained.", "shortest_distance_across_A": "The shortest distance between an atom of the substrate and one of the film.", "interface_dipole_eV": "How far joining raises the film's levels against the substrate's, from where a common vacuum level puts them."}, "search": ["the learned potential PET-MAD, with D3's dispersion, relaxed 32 placings, and has a work of separation of 1.59 J/m² for this one", "SnF₄ ends, before relaxing and in one cell of its face, in F, SnF₂ at 1.9 Å", "MgAl₂C₂ ends, before relaxing and in one cell of its face, in Al, C at 0.5 Å, Mg at 2.0 Å"], "other_endings": [], "bonding": "shortest distance across 1.69 Å (Al–F, the film's atom first); contacts within 1.17 times their covalent radii and 0.7 Å of both atoms' shortest: Al–F 6.1 per nm² at 1.69–1.79 Å", "structure": {"cell_A": [[4.065, 4.065, 0.0], [-8.129, 4.065, 0.0], [0.0, 0.0, 56.0]], "symbols": "F Sn F F F F Sn F F F F Sn F F F F Sn F F F F Sn F F F F Sn F F F F Sn F F F F Sn F F F F Sn F F F F Sn F F F F Sn F F F F Sn F F F F Sn F F F F Sn F F F F Sn F F F Al C Mg C Al Al C Mg C Al Al C Mg C Al Al C Mg C Al Al C Mg C Al Al C Mg C Al Al C Mg C Al Al C Mg C Al Al C Mg C Al Al C Mg C Al Al C Mg C Al Al C Mg C Al Al C Mg C Al Al C Mg C Al Al C Mg C Al Al C Mg C Al Al C Mg C Al Al C Mg C Al Al C Mg C Al Al C Mg C Al", "substrate_atoms": 75, "positions_from_the_learned_potential_A": [[-4.08, 4.07, 6.8], [-4.07, 4.06, 8.68], [-4.07, 6.09, 8.66], [-2.04, 4.06, 8.66], [-4.07, 4.07, 10.57], [-2.03, 6.1, 10.7], [-2.03, 6.1, 12.59], [-2.03, 4.06, 12.59], [-4.06, 6.1, 12.59], [-2.03, 6.1, 14.49], [-4.06, 4.06, 14.5], [-4.06, 4.06, 16.4], [-4.06, 6.1, 16.4], [-2.03, 4.06, 16.4], [-4.06, 4.06, 18.3], [-2.03, 6.1, 18.3], [-2.03, 6.1, 20.2], [-2.03, 4.06, 20.2], [-4.06, 6.1, 20.2], [-2.04, 6.08, 22.1], [-4.04, 4.14, 22.05], [-3.93, 4.15, 23.93], [-3.53, 5.95, 24.53], [-1.93, 3.9, 23.96], [-3.64, 3.68, 25.94], [4.05, 4.07, 6.8], [-4.07, 8.13, 8.68], [-0.0, 2.03, 8.66], [-6.1, 4.06, 8.66], [-0.0, 0.0, 10.57], [2.03, 2.03, 10.7], [2.03, 2.03, 12.59], [-6.1, 4.06, 12.59], [0.0, 2.03, 12.59], [2.03, 2.03, 14.49], [0.0, 0.0, 14.5], [0.0, 0.0, 16.4], [0.0, 2.03, 16.4], [-6.1, 4.06, 16.4], [4.06, 4.06, 18.3], [2.03, 2.03, 18.3], [2.03, 2.03, 20.2], [-6.1, 4.06, 20.2], [0.0, 2.03, 20.2], [2.03, 2.03, 22.1], [4.0, 4.0, 22.75], [0.08, 0.09, 24.67], [0.13, 2.31, 24.35], [-5.82, 4.19, 24.36], [-5.89, 6.29, 26.02], [-0.01, 4.07, 6.8], [-0.0, 4.06, 8.68], [-0.0, 6.09, 8.66], [2.03, 4.06, 8.66], [-0.0, 4.07, 10.57], [-2.03, 2.03, 10.7], [-2.03, 2.03, 12.59], [2.03, 4.06, 12.59], [-0.0, 6.1, 12.59], [-2.03, 2.03, 14.49], [0.0, 4.06, 14.5], [0.0, 4.06, 16.4], [-0.0, 6.1, 16.4], [2.03, 4.06, 16.4], [-0.0, 4.06, 18.3], [-2.03, 2.03, 18.3], [-2.03, 2.03, 20.2], [2.03, 4.06, 20.2], [-0.0, 6.1, 20.2], [-2.05, 2.03, 22.1], [0.07, 4.1, 22.04], [0.08, 4.2, 23.92], [-4.23, 2.13, 23.96], [1.88, 4.61, 24.52], [-0.38, 4.48, 25.93], [-5.64, 4.1, 49.2], [-3.76, 3.54, 48.77], [-1.0, 6.3, 47.18], [-5.55, 4.19, 45.62], [-3.67, 3.63, 45.16], [-5.55, 4.19, 43.44], [-3.67, 3.63, 42.98], [-0.94, 6.36, 41.42], [-5.53, 4.2, 39.86], [-3.65, 3.64, 39.4], [-5.55, 4.19, 37.68], [-3.67, 3.63, 37.22], [-0.94, 6.36, 35.66], [-5.53, 4.2, 34.11], [-3.65, 3.64, 33.65], [-5.53, 4.2, 31.88], [-3.65, 3.65, 31.5], [-0.82, 6.43, 29.77], [-5.44, 4.29, 28.4], [-3.57, 3.75, 27.73], [0.05, 2.47, 49.2], [-6.2, 5.98, 48.77], [-7.5, 4.68, 47.18], [0.14, 2.56, 45.62], [-6.11, 6.07, 45.16], [0.14, 2.57, 43.44], [-6.1, 6.07, 42.98], [-7.45, 4.73, 41.42], [0.16, 2.58, 39.86], [-6.09, 6.08, 39.4], [0.14, 2.57, 37.68], [-6.1, 6.07, 37.22], [-7.45, 4.73, 35.66], [0.16, 2.58, 34.11], [-6.09, 6.08, 33.65], [0.15, 2.59, 31.88], [-6.09, 6.08, 31.51], [-7.32, 4.86, 29.81], [0.24, 2.67, 28.4], [-5.99, 6.19, 27.71], [-4.83, 7.35, 49.2], [-2.95, 6.8, 48.77], [-4.25, 5.49, 47.18], [-4.74, 7.44, 45.62], [-2.86, 6.88, 45.16], [-4.73, 7.44, 43.44], [-2.85, 6.89, 42.98], [-4.19, 5.54, 41.42], [-4.72, 7.45, 39.86], [-2.84, 6.9, 39.4], [-4.73, 7.44, 37.68], [-2.85, 6.89, 37.22], [-4.19, 5.54, 35.66], [-4.72, 7.45, 34.11], [-2.84, 6.9, 33.65], [-4.71, 7.46, 31.87], [-2.84, 6.9, 31.52], [-4.14, 5.6, 29.79], [-4.63, 7.55, 28.45], [-2.75, 7.01, 27.91], [-2.39, 4.91, 49.2], [-0.51, 4.36, 48.77], [-1.81, 3.05, 47.18], [-2.3, 5.0, 45.62], [-0.42, 4.44, 45.16], [-2.29, 5.0, 43.44], [-0.41, 4.45, 42.98], [-1.75, 3.1, 41.42], [-2.28, 5.02, 39.86], [-0.4, 4.46, 39.4], [-2.29, 5.0, 37.68], [-0.41, 4.45, 37.22], [-1.75, 3.1, 35.66], [-2.28, 5.02, 34.11], [-0.4, 4.46, 33.65], [-2.28, 5.03, 31.87], [-0.4, 4.46, 31.5], [-1.68, 3.23, 29.77], [-2.2, 5.12, 28.36], [-0.3, 4.55, 27.73], [-3.21, 1.66, 49.2], [-1.32, 1.1, 48.77], [1.44, 3.86, 47.18], [-3.11, 1.75, 45.62], [-1.23, 1.19, 45.16], [-3.11, 1.75, 43.44], [-1.23, 1.19, 42.98], [1.5, 3.92, 41.42], [-3.1, 1.76, 39.86], [-1.21, 1.21, 39.4], [-3.11, 1.75, 37.68], [-1.23, 1.19, 37.22], [1.5, 3.92, 35.66], [-3.1, 1.76, 34.11], [-1.21, 1.21, 33.65], [-3.09, 1.77, 31.87], [-1.22, 1.21, 31.52], [1.55, 3.98, 29.79], [-3.0, 1.85, 28.36], [-1.1, 1.3, 27.91]], "relaxed_positions_A": [[-4.08, 4.07, 6.8], [-4.07, 4.06, 8.68], [-4.07, 6.09, 8.66], [-2.04, 4.06, 8.66], [-4.07, 4.07, 10.57], [-2.03, 6.1, 10.7], [-2.03, 6.1, 12.59], [-2.03, 4.06, 12.59], [-4.06, 6.1, 12.59], [-2.03, 6.1, 14.49], [-4.06, 4.06, 14.5], [-4.06, 4.06, 16.4], [-4.06, 6.1, 16.4], [-2.03, 4.06, 16.4], [-4.06, 4.06, 18.3], [-2.03, 6.1, 18.3], [-2.03, 6.1, 20.2], [-2.03, 4.06, 20.2], [-4.06, 6.1, 20.2], [-2.03, 6.08, 22.09], [-4.02, 4.14, 22.02], [-3.93, 4.14, 23.91], [-3.51, 5.94, 24.49], [-1.94, 3.88, 23.94], [-3.65, 3.68, 25.91], [4.05, 4.07, 6.8], [-4.07, 8.13, 8.68], [-0.0, 2.03, 8.66], [-6.1, 4.06, 8.66], [-0.0, 0.0, 10.57], [2.03, 2.03, 10.7], [2.03, 2.03, 12.59], [-6.1, 4.06, 12.59], [0.0, 2.03, 12.59], [2.03, 2.03, 14.49], [0.0, 0.0, 14.5], [0.0, 0.0, 16.4], [0.0, 2.03, 16.4], [-6.1, 4.06, 16.4], [4.06, 4.06, 18.3], [2.03, 2.03, 18.3], [2.03, 2.03, 20.2], [-6.1, 4.06, 20.2], [0.0, 2.03, 20.2], [2.02, 2.02, 22.09], [3.98, 3.98, 22.75], [0.08, 0.08, 24.67], [0.15, 2.3, 24.28], [-5.83, 4.21, 24.29], [-5.89, 6.3, 26.0], [-0.01, 4.07, 6.8], [-0.0, 4.06, 8.68], [-0.0, 6.09, 8.66], [2.03, 4.06, 8.66], [-0.0, 4.07, 10.57], [-2.03, 2.03, 10.7], [-2.03, 2.03, 12.59], [2.03, 4.06, 12.59], [0.0, 6.1, 12.59], [-2.03, 2.03, 14.49], [0.0, 4.06, 14.5], [0.0, 4.06, 16.4], [0.0, 6.1, 16.4], [2.03, 4.06, 16.4], [0.0, 4.06, 18.3], [-2.03, 2.03, 18.3], [-2.03, 2.03, 20.2], [2.03, 4.06, 20.2], [0.0, 6.1, 20.2], [-2.04, 2.03, 22.09], [0.07, 4.11, 22.02], [0.07, 4.19, 23.91], [-4.24, 2.13, 23.94], [1.88, 4.61, 24.48], [-0.38, 4.46, 25.91], [-5.64, 4.1, 49.21], [-3.76, 3.55, 48.79], [-1.0, 6.31, 47.19], [-5.55, 4.19, 45.63], [-3.67, 3.63, 45.18], [-5.54, 4.2, 43.45], [-3.66, 3.64, 42.99], [-0.94, 6.36, 41.43], [-5.53, 4.21, 39.88], [-3.65, 3.65, 39.41], [-5.54, 4.2, 37.69], [-3.66, 3.64, 37.23], [-0.94, 6.36, 35.68], [-5.53, 4.21, 34.12], [-3.65, 3.65, 33.66], [-5.52, 4.21, 31.9], [-3.65, 3.65, 31.5], [-0.82, 6.43, 29.8], [-5.45, 4.29, 28.4], [-3.59, 3.74, 27.7], [0.05, 2.48, 49.21], [-6.2, 5.99, 48.79], [-7.5, 4.68, 47.19], [0.14, 2.57, 45.63], [-6.11, 6.07, 45.18], [0.15, 2.57, 43.45], [-6.1, 6.08, 42.99], [-7.44, 4.74, 41.43], [0.16, 2.58, 39.88], [-6.09, 6.09, 39.41], [0.15, 2.57, 37.69], [-6.1, 6.08, 37.23], [-7.44, 4.74, 35.68], [0.16, 2.58, 34.12], [-6.09, 6.09, 33.66], [0.16, 2.59, 31.9], [-6.09, 6.09, 31.51], [-7.33, 4.85, 29.84], [0.24, 2.67, 28.4], [-6.01, 6.18, 27.69], [-4.83, 7.35, 49.21], [-2.95, 6.8, 48.79], [-4.25, 5.49, 47.19], [-4.74, 7.44, 45.63], [-2.86, 6.89, 45.18], [-4.73, 7.45, 43.45], [-2.85, 6.89, 42.99], [-4.19, 5.55, 41.43], [-4.72, 7.46, 39.88], [-2.84, 6.9, 39.41], [-4.73, 7.45, 37.69], [-2.85, 6.89, 37.23], [-4.19, 5.55, 35.68], [-4.72, 7.46, 34.12], [-2.84, 6.9, 33.66], [-4.71, 7.47, 31.88], [-2.84, 6.9, 31.52], [-4.14, 5.59, 29.83], [-4.63, 7.55, 28.47], [-2.77, 7.0, 27.89], [-2.39, 4.92, 49.21], [-0.51, 4.36, 48.79], [-1.81, 3.06, 47.19], [-2.3, 5.01, 45.63], [-0.42, 4.45, 45.18], [-2.29, 5.01, 43.45], [-0.41, 4.45, 42.99], [-1.75, 3.11, 41.43], [-2.28, 5.02, 39.88], [-0.4, 4.46, 39.41], [-2.29, 5.01, 37.69], [-0.41, 4.45, 37.23], [-1.75, 3.11, 35.68], [-2.28, 5.02, 34.12], [-0.4, 4.46, 33.66], [-2.27, 5.03, 31.9], [-0.4, 4.47, 31.5], [-1.69, 3.23, 29.8], [-2.2, 5.11, 28.36], [-0.32, 4.53, 27.7], [-3.2, 1.66, 49.21], [-1.32, 1.11, 48.79], [1.44, 3.87, 47.19], [-3.11, 1.75, 45.63], [-1.23, 1.19, 45.18], [-3.11, 1.76, 43.45], [-1.23, 1.2, 42.99], [1.5, 3.92, 41.43], [-3.09, 1.77, 39.88], [-1.21, 1.21, 39.41], [-3.11, 1.76, 37.69], [-1.23, 1.2, 37.23], [1.5, 3.92, 35.68], [-3.09, 1.77, 34.12], [-1.21, 1.21, 33.66], [-3.08, 1.78, 31.9], [-1.21, 1.21, 31.52], [1.54, 3.97, 29.83], [-3.0, 1.85, 28.35], [-1.12, 1.29, 27.89]], "largest_force_eV_per_A": 0.017}, "notes_on_the_results": {"known_limit": "The crystals have begun to react or mix, which the values include, where atoms have lost at least half of their shortest bonds to their own crystal and are bonded to the other: 1 F of SnF₄ (from Sn to Al). Our DFT code often warns that a k-mesh, which is shifted off Γ, lacks the crystal's symmetry. For 107 bulk crystals with that warning, the HSE06 gaps were within 0.1 eV of VASP's. Its effect on the slabs is untested.", "warnings": ["The joined cell has next to no gap in r²SCAN, so the offsets depend on how the states there are filled.", "The interface has rearranged, moving an atom of F in SnF₄ by 2.6 Å. The work includes that, and another search could end elsewhere."]}, "run_times": ["structure search with the learned potential PET-MAD and D3 (175 atoms): 411 s on 16 vCPUs (AMD EPYC).", "r²SCAN+rVV10 potentials and edges of a bulk crystal in our DFT code, 2 runs (5 atoms): 4 to 5 s each on 16 vCPUs (AMD EPYC).", "HSE06 band edges of a bulk crystal in our DFT code, 2 runs (5 atoms): 6 s each on 16 vCPUs (AMD EPYC).", "r²SCAN+rVV10 relaxation of a slab in our DFT code, 3 runs (75 to 175 atoms): 52 to 295 s each on 16 vCPUs (AMD EPYC, Intel Xeon).", "r²SCAN+rVV10 single point of a slab in our DFT code, 3 runs (75 to 175 atoms): 39 to 184 s each on 16 vCPUs (AMD EPYC, Intel Xeon)."]}